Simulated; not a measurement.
{"formula": "Cm2SiO4(CO3)", "space_group": "P-1", "property": "effective masses", "method": {"name": "r²SCAN without spin–orbit coupling or phonons, as the bare bands' conductivity masses, averaged over each edge's carriers at 300 K", "program": "The DFT code and BoltzTraP2 26.3.1"}, "notes": ["A carrier's mass is the harmonic mean over directions.", "The distance to the next band is the least at one k-point, among the states within 0.1 eV of the edge.", "The moments are held in their order, which a real crystal may have lost at 300 K. Another order, even of nearly the same energy, can halve or double a heavy mass.", "Values are capped at 50 mₑ. A heavier mass is only rough, and the interpolation's noise can make it far too light.", "In reality an actinide's 5f bands are much changed by spin–orbit coupling and by correlation, which are left out, so the figures for any edge that is made of them are only a rough guide.", "Coordinates of k are in the reciprocal axes of the conventional cell.", "The remaining notes are on the crystal's structure and ground state.", "Nearly all the compounds of Cm from which the hull is built are copies of like elements' compounds, so a missing competing phase is likelier than usual.", "The gap in r²SCAN is typically 20 to 30% too narrow, by our tests.", "With spin–orbit coupling a gap in r²SCAN is usually too narrow, so it needn't be nearer the real one than the gap without.", "r²SCAN can choose the wrong magnetic order, or give one to a crystal that really has none."], "caution": "Some of these results are doubtful; see the notes after them.", "values": {"electron_mass_mₑ": "over 50", "electron_masses_by_direction_mₑ": {"at 16° from the normal to the bc plane": 43, "at 16° from the normal to the ac plane": "over 50", "at 12° from c": "over 50"}, "electron_density_of_states_mass_mₑ": 30, "effective_density_of_conduction_states_at_300_K_per_cm3": 4.1e+21, "conduction_bottom_at": "zone-boundary point k = (0, 0.5, −0.5)", "distance_to_the_next_conduction_band_of_its_spin_eV": 0.01, "hole_mass_mₑ": 7.8, "hole_masses_by_direction_mₑ": {"at 16° from [1−10]": 4.2, "at 17° from [110]": 7.5, "at 7° from the normal to the ab plane": "over 50"}, "hole_density_of_states_mass_mₑ": 8.6, "effective_density_of_valence_states_at_300_K_per_cm3": 6.3e+20, "valence_top_at": "zone-boundary point k = (0, 0, 0.5)", "distance_to_the_next_valence_band_of_its_spin_eV": 0.02}, "structure": {"cell": {"a": 6.616, "b": 6.666, "c": 6.86, "alpha": 94.15, "beta": 117.44, "gamma": 91.56}, "sites": [["Cm", "2i", 0.2195, 0.3591, 0.2944], ["Cm", "2i", 0.247, 0.0945, 0.7939], ["Si", "2i", 0.2487, 0.8499, 0.2703], ["C", "2i", 0.317, 0.5947, 0.7668], ["O", "2i", -0.0071, 0.2728, 0.9073], ["O", "2i", 0.174, 0.7249, 0.7528], ["O", "2i", 0.1661, 0.0213, 0.4012], ["O", "2i", 0.238, 0.4185, 0.6611], ["O", "2i", 0.4007, 0.6867, 0.4298], ["O", "2i", 0.3759, 0.9679, 0.1534], ["O", "2i", 0.4682, 0.3624, 0.1194]], "relaxed_in": "r²SCAN", "starting_structure": "a guess, made by putting other elements into another crystal's structure, with its cell estimated from like compounds, by learned potentials and a fit to DFT's volumes"}, "ground_state": {"method": "r²SCAN", "program": "dft", "energy_above_hull_meV_per_atom": 0, "magnetic_order": "antiferromagnetic"}, "notes_on_the_results": {"notes": ["Electrons, whose edge lies at the zone-boundary point k = (0, 0.5, −0.5): 43.1 mₑ at 16° from the normal to the bc plane, 140 at 16° from the normal to the ac plane and 170 at 12° from c, with a harmonic mean of 83. Their density-of-states mass, with all bands and valleys, is 30.0 mₑ. At the edge's own wavevector, the next band of its spin lies 0.03 eV higher. Among the states within 0.1 eV of the edge, that vertical distance falls to about 0.01 eV.", "Holes, whose edge lies at the zone-boundary point k = (0, 0, 0.5): 4.21 mₑ at 16° from [1−10], 7.54 at 17° from [110] and 62 at 7° from the normal to the ab plane, with a harmonic mean of 7.77. Their density-of-states mass, with all bands and valleys, is 8.58 mₑ. At the edge's own wavevector, the next band of its spin lies 0.09 eV lower. Among the states within 0.1 eV of the edge, that vertical distance falls to about 0.02 eV.", "HSE06 puts the conduction bottom at Γ, so the electrons' masses may differ from these."], "on_the_method": {"known_error": "We have no test on magnets or on bands as narrow as its electrons' and holes', whose masses depend strongly on the functional, and whose real carriers often hop as small polarons."}}, "run_times": {"this_property": ["r²SCAN single point with band energies, 5 runs (22 atoms, 180 k-points, spin-polarised): from 3.8 min (bands at 122 k-points) to 16 min (bands at 305 k-points) on 16 vCPUs (Intel Xeon), summing to 35 min.", "BoltzTraP2, band interpolation and Boltzmann transport (22 atoms, 42 bands, 387 irreducible k-points): 10 s on 4 vCPUs (AMD EPYC).", "Together these used 9.5 vCPU-hours."]}}